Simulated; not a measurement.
{"material": "I4/mmm Pt₂Si(100) on Fm-3m RbI(100)", "family": "metals on semiconductors and insulators", "design": {"substrate": "RbI", "film": "Pt2Si", "fit": 1}, "method": "One abrupt interface between two stoichiometric slabs in vacuum, at 0 K, with the film strained to the substrate. Indices are on the axes of each space group's standard setting. Each crystal was relaxed beforehand in r²SCAN+rVV10 in VASP. The learned potential PET-MAD ranked its faces and endings, and with D3 chose the arrangement, and but for magnetic metals and some other magnets set the film's thinning and inner displacements and each slab's far face, which DFT holds as they are. r²SCAN+rVV10 in our DFT code (PAW, 480 eV, dipole correction) relaxed up to 6 Å on each side of the interface, and the same atoms of each slab alone, for up to three pairs of endings. The values are those of the pair with the highest work of separation less the cost of its two cuts, which is the potential's less what the bare slabs gain in DFT. Band edges are those of the unstrained bulk crystals in HSE06, plus any spin–orbit shift from r²SCAN in VASP, lined up by the atoms' potentials in each slab's middle, and followed to the interface along any field there.", "check_against_measurements": {"summary": "The barriers were compared with published measurements on 249 pairs, whatever face was measured and with a pair's two barriers related by its measured gap, and were 0.45 eV off for electrons and 0.53 for holes (root mean square), with the largest misses on wide gaps. Their differences between two substrates under one metal beat predicting none, though for electrons only narrowly without the gaps of over 5 eV, but those between two metals on one substrate didn't: they were 0.44 eV off against 0.38, though 70% of those measured at 0.2 eV or more had the right sign. The works were compared with those of 62 pairs, mostly from liquid drops on ceramics or glass and then raised by 28% (the median by which the solid metals' calculated surface energies exceed their liquids' measured surface tensions), and were 0.76 J/m² too high on average, most of all on nitrides, SiC and diamond, and their differences were worse than predicting none (1.04 against 0.54 J/m²). The dipole is unchecked. Where two metals' barriers were calculated to differ by 0.65 eV or more, the measured difference was typically a third of that, so a ranking of metals is the calculation's, and may not hold in real contacts. The 25 electron barriers that were calculated at 0.6 eV or less, with 1.5 eV or more for holes, were 0.5 eV too low on average. About a fifth of the library was added after this comparison: most of its magnets, ordered alloys and semimetals, every crystal of over 24 atoms, and those with Pr, Nd or a noble gas. Eleven electron barriers with those metals, seven of them Cr's, were then 0.77 eV off, or 0.43 without Cr on BN, which was 2.2 eV too low. Three more were stopped unfinished.", "properties": {"electron barrier": {"bar": "missed, with an error in a change of substrate of 0.63 eV, against a bar of 0.40 and 1.31 for predicting no change", "least_change_taken_as_resolved": "0.65 eV"}, "hole barrier": {"bar": "missed, with an error in a change of substrate of 0.80 eV, against a bar of 0.40 and 1.71 for predicting no change", "least_change_taken_as_resolved": "0.8 eV"}}, "failed": {"a barrier's change between two metals on one substrate": "an error of 0.44 eV, against a bar of 0.40 and 0.38 for predicting no change", "work of separation": "an error in a change of 1.04 J/m², against a bar of 0.45 and 0.54 for predicting no change"}}, "known_limit": "Against measurements of liquid metals on crystals with a gap, this method's works of separation did worse than predicting no change. They are those of ideal, clean faces, and can be many times the measured ones, above all on diamond, SiC and nitrides. Our DFT code often warns that a k-mesh, which is shifted off Γ, lacks the crystal's symmetry. For 107 bulk crystals with that warning, the HSE06 gaps were within 0.1 eV of VASP's. Its effect on the slabs is untested.", "warnings": ["Nothing tests how far the two crystals would react in time, or whether this interface could be grown. Other faces, endings or oxygen contents can give very different values."], "substrate": {"formula": "RbI", "space_group": "Fm-3m", "lattice_lengths_A": [7.315, 7.315, 7.315], "face": "(100)", "cells_in_the_ending": 1, "outer_planes_before_relaxing": "RbI, RbI at 3.7 Å", "on_the_relaxed_bare_face": "each element's outermost atom lies at a depth of 0.0 Å for I and 0.0 Å for Rb", "hse06_gap_eV": 4.61, "r2scan_rvv10_gap_without_spin_orbit_coupling_eV": 4.42, "spin_orbit_coupling_included": true, "bare_ionisation_energy_eV": 5.9, "bare_electron_affinity_eV": 1.29}, "film": {"formula": "Pt2Si", "space_group": "I4/mmm", "lattice_lengths_A": [3.938, 3.938, 5.954], "face": "(100)", "cells_in_the_ending": 1, "outer_planes_before_relaxing": "Pt₂Si, Pt₂Si at 2.0 Å", "on_the_relaxed_bare_face": "each element's outermost atom lies at a depth of 0.0 Å for Si and 0.1 Å for Pt", "note": "The lattice lengths are the unstrained crystal's, and the bare levels the strained film's.", "bare_work_function_eV": 5.37}, "fit": "6 cells of Pt₂Si(100) on 5 of RbI(100), with [001] along [01-3], in 133.8 Å² and 158 atoms; the film is strained by −2.1% and −2.9% in the plane and +3.3% along its normal", "values": {"electron_barrier_eV": 1.98, "hole_barrier_eV": 2.62, "work_of_separation_J_per_m2": 0.45, "shortest_distance_across_A": 2.85, "interface_dipole_eV": 2.1}, "standard_errors": {}, "definitions": {"electron_barrier_eV": "The substrate's conduction edge less the Fermi level.", "hole_barrier_eV": "The Fermi level less the substrate's valence edge.", "work_of_separation_J_per_m2": "The energy to part the interface into two relaxed slabs, with the film still strained.", "shortest_distance_across_A": "The shortest distance between an atom of the substrate and one of the film.", "interface_dipole_eV": "How far joining raises the film's levels against the substrate's, from where a common vacuum level puts them."}, "search": ["the learned potential PET-MAD, with D3's dispersion, relaxed 32 placings, and has a work of separation of 0.51 J/m² for this one", "RbI ends, before relaxing and in one cell of its face, in RbI, RbI at 3.7 Å", "Pt₂Si ends, before relaxing and in one cell of its face, in Pt₂Si, Pt₂Si at 2.0 Å"], "other_endings": [], "bonding": "shortest distance across 2.85 Å (Pt–I, the film's atom first); contacts within 1.17 times their covalent radii and 0.7 Å of both atoms' shortest: Pt–I 3.0 per nm² at 2.85–2.91 Å, Pt–Rb 6.0 per nm² at 3.32–3.70 Å, Si–Rb 3.0 per nm² at 3.50–3.83 Å", "structure": {"cell_A": [[5.173, 10.345, 0.0], [-10.345, 5.173, 0.0], [0.0, 0.0, 43.2]], "symbols": "Rb I Rb I Rb I Rb I Rb I Rb I Rb I Rb I Rb I Rb I Rb I Rb I Rb I Rb I Rb I Rb I Rb I Rb I Rb I Rb I Rb I Rb I Rb I Rb I Rb I Pt Pt Si Pt Pt Si Pt Pt Si Pt Pt Si Pt Pt Si Pt Pt Si Pt Pt Si Pt Pt Si Pt Pt Si Pt Pt Si Pt Pt Si Pt Pt Si Pt Pt Si Pt Pt Si Pt Pt Si Pt Pt Si Pt Pt Si Pt Pt Si Pt Pt Si Pt Pt Si Pt Pt Si Pt Pt Si Pt Pt Si Pt Pt Si Pt Pt Si Pt Pt Si Pt Pt Si Pt Pt Si Pt Pt Si Pt Pt Si Pt Pt Si Pt Pt Si Pt Pt Si Pt Pt Si Pt Pt Si Pt Pt Si", "substrate_atoms": 50, "positions_from_the_learned_potential_A": [[-5.17, 5.18, 7.62], [-2.59, 7.76, 7.6], [-2.58, 7.77, 11.26], [-0.0, 5.17, 11.27], [-5.17, 5.17, 14.92], [-2.59, 7.76, 14.92], [-2.59, 7.74, 18.62], [-5.17, 5.17, 18.56], [-5.32, 5.33, 22.16], [-2.22, 7.59, 22.7], [-5.17, 10.35, 7.62], [-2.59, 12.94, 7.6], [-2.58, 12.94, 11.26], [-0.0, 10.35, 11.27], [-5.17, 10.35, 14.92], [-2.59, 12.93, 14.92], [-2.64, 12.98, 18.62], [-5.13, 10.33, 18.66], [-5.17, 10.13, 22.38], [-2.67, 13.13, 22.4], [0.0, 0.0, 7.62], [-7.76, 7.76, 7.6], [-7.75, 7.77, 11.26], [-5.18, 5.17, 11.27], [0.0, 0.0, 14.92], [-7.76, 7.76, 14.92], [-7.79, 7.75, 18.37], [5.08, 10.35, 18.68], [-0.04, 0.2, 22.42], [-7.77, 7.75, 21.75], [0.0, 5.18, 7.62], [2.59, 7.76, 7.6], [2.6, 7.77, 11.26], [-5.18, 10.35, 11.27], [0.0, 5.17, 14.92], [2.59, 7.76, 14.92], [2.59, 7.69, 18.63], [-0.06, 5.17, 18.57], [0.07, 4.94, 22.19], [2.56, 7.48, 22.38], [0.0, 10.35, 7.62], [-2.59, 2.59, 7.6], [-2.58, 2.6, 11.26], [5.17, 10.35, 11.27], [0.0, 10.35, 14.92], [-2.59, 2.59, 14.92], [-2.62, 2.6, 18.62], [-0.03, 10.34, 18.6], [0.03, 10.36, 22.15], [-2.93, 2.78, 22.55], [-4.62, 14.16, 35.53], [-8.53, 6.34, 35.53], [-7.44, 4.22, 35.6], [-6.8, 5.5, 33.5], [-2.91, 13.28, 33.5], [-5.29, 12.83, 33.62], [-4.65, 14.1, 31.49], [-8.51, 6.39, 31.49], [-7.44, 4.21, 31.51], [-6.79, 5.47, 29.46], [-2.9, 13.29, 29.48], [-5.29, 12.83, 29.46], [-4.6, 14.1, 27.46], [-8.5, 6.38, 27.47], [-7.43, 4.22, 27.32], [-6.76, 5.55, 25.44], [-2.9, 13.32, 25.29], [-5.28, 12.84, 25.44], [-7.21, 8.98, 35.53], [-5.95, 11.51, 35.53], [-4.85, 9.39, 35.6], [-4.21, 10.67, 33.5], [-5.5, 8.1, 33.5], [-7.87, 7.66, 33.62], [-7.24, 8.93, 31.49], [-5.92, 11.56, 31.49], [-4.85, 9.39, 31.51], [-4.24, 10.65, 29.46], [-5.48, 8.11, 29.47], [-7.87, 7.66, 29.46], [-7.24, 8.94, 27.47], [-5.97, 11.57, 27.46], [-4.87, 9.38, 27.35], [-4.18, 10.77, 25.5], [-5.52, 8.03, 25.46], [-7.87, 7.66, 25.31], [-1.17, 12.43, 35.53], [-5.09, 4.62, 35.53], [-3.99, 2.49, 35.6], [-3.35, 3.77, 33.5], [0.54, 11.55, 33.5], [-1.84, 11.11, 33.62], [-1.2, 12.38, 31.49], [-5.06, 4.67, 31.49], [-3.99, 2.49, 31.51], [-3.36, 3.75, 29.49], [0.53, 11.57, 29.47], [-1.84, 11.11, 29.47], [-1.23, 12.4, 27.46], [-5.03, 4.63, 27.46], [-4.0, 2.49, 27.33], [-3.36, 3.77, 25.3], [0.49, 11.48, 25.46], [-1.85, 11.11, 25.45], [-3.76, 7.26, 35.53], [-2.5, 9.79, 35.53], [-1.41, 7.66, 35.6], [-0.76, 8.94, 33.5], [-2.05, 6.38, 33.5], [-4.42, 5.94, 33.62], [-3.79, 7.21, 31.49], [-2.47, 9.84, 31.49], [-1.41, 7.66, 31.51], [-0.76, 8.93, 29.47], [-2.04, 6.4, 29.49], [-4.41, 5.93, 29.47], [-3.74, 7.21, 27.48], [-2.48, 9.81, 27.49], [-1.4, 7.67, 27.34], [-0.72, 8.99, 25.43], [-2.04, 6.36, 25.31], [-4.4, 5.93, 25.48], [2.27, 10.71, 35.53], [-1.64, 2.89, 35.53], [-0.54, 0.77, 35.6], [0.1, 2.05, 33.5], [3.99, 9.83, 33.5], [1.61, 9.39, 33.62], [2.25, 10.66, 31.49], [-1.61, 2.94, 31.49], [-0.54, 0.76, 31.51], [0.09, 2.04, 29.47], [4.01, 9.84, 29.46], [1.62, 9.39, 29.47], [2.26, 10.69, 27.5], [-1.65, 2.93, 27.48], [-0.53, 0.77, 27.35], [0.13, 2.12, 25.47], [3.95, 9.74, 25.49], [1.62, 9.39, 25.45], [-0.31, 5.54, 35.53], [0.95, 8.06, 35.53], [2.04, 5.94, 35.6], [2.68, 7.22, 33.5], [1.4, 4.65, 33.5], [-0.97, 4.21, 33.62], [-0.34, 5.48, 31.49], [0.98, 8.11, 31.49], [2.04, 5.94, 31.51], [2.67, 7.21, 29.48], [1.4, 4.67, 29.46], [-0.98, 4.21, 29.47], [-0.37, 5.52, 27.46], [1.0, 8.1, 27.45], [2.03, 5.94, 27.32], [2.68, 7.19, 25.3], [1.37, 4.61, 25.44], [-1.0, 4.22, 25.48]], "relaxed_positions_A": [[-5.17, 5.18, 7.62], [-2.59, 7.76, 7.6], [-2.58, 7.77, 11.26], [-0.0, 5.17, 11.27], [-5.17, 5.17, 14.92], [-2.59, 7.76, 14.92], [-2.6, 7.73, 18.64], [-5.17, 5.15, 18.53], [-5.31, 5.35, 22.16], [-2.32, 7.52, 22.68], [-5.17, 10.35, 7.62], [-2.59, 12.94, 7.6], [-2.58, 12.94, 11.26], [-0.0, 10.35, 11.27], [-5.17, 10.35, 14.92], [-2.59, 12.93, 14.92], [-2.64, 12.98, 18.65], [-5.12, 10.32, 18.65], [-5.2, 10.08, 22.43], [-2.64, 13.18, 22.41], [0.0, 0.0, 7.62], [-7.76, 7.76, 7.6], [-7.75, 7.77, 11.26], [-5.18, 5.17, 11.27], [0.0, 0.0, 14.92], [-7.76, 7.76, 14.92], [-7.79, 7.74, 18.36], [5.07, 10.33, 18.65], [-0.07, 0.18, 22.46], [-7.81, 7.72, 21.71], [0.0, 5.18, 7.62], [2.59, 7.76, 7.6], [2.6, 7.77, 11.26], [-5.18, 10.35, 11.27], [0.0, 5.17, 14.92], [2.59, 7.76, 14.92], [2.58, 7.68, 18.65], [-0.06, 5.16, 18.54], [0.01, 4.9, 22.17], [2.52, 7.4, 22.39], [0.0, 10.35, 7.62], [-2.59, 2.59, 7.6], [-2.58, 2.6, 11.26], [5.17, 10.35, 11.27], [0.0, 10.35, 14.92], [-2.59, 2.59, 14.92], [-2.63, 2.58, 18.65], [-0.03, 10.33, 18.56], [-0.06, 10.29, 22.13], [-3.0, 2.71, 22.65], [-4.62, 14.16, 35.54], [-8.53, 6.35, 35.54], [-7.43, 4.22, 35.62], [-6.79, 5.5, 33.52], [-2.9, 13.28, 33.52], [-5.28, 12.84, 33.64], [-4.64, 14.11, 31.51], [-8.5, 6.4, 31.51], [-7.43, 4.22, 31.53], [-6.78, 5.48, 29.47], [-2.89, 13.28, 29.49], [-5.28, 12.84, 29.47], [-4.58, 14.11, 27.46], [-8.48, 6.38, 27.46], [-7.41, 4.23, 27.33], [-6.73, 5.57, 25.45], [-2.89, 13.31, 25.28], [-5.28, 12.84, 25.44], [-7.2, 8.99, 35.54], [-5.94, 11.52, 35.54], [-4.85, 9.39, 35.62], [-4.21, 10.67, 33.52], [-5.49, 8.11, 33.52], [-7.86, 7.67, 33.64], [-7.23, 8.94, 31.51], [-5.91, 11.57, 31.51], [-4.85, 9.39, 31.53], [-4.23, 10.67, 29.46], [-5.49, 8.11, 29.47], [-7.86, 7.67, 29.47], [-7.25, 8.95, 27.46], [-5.98, 11.57, 27.46], [-4.87, 9.38, 27.37], [-4.18, 10.77, 25.52], [-5.53, 8.01, 25.49], [-7.86, 7.67, 25.27], [-1.17, 12.44, 35.54], [-5.08, 4.62, 35.54], [-3.98, 2.5, 35.62], [-3.34, 3.78, 33.52], [0.55, 11.56, 33.52], [-1.83, 11.12, 33.64], [-1.19, 12.39, 31.51], [-5.05, 4.67, 31.51], [-3.98, 2.49, 31.53], [-3.35, 3.77, 29.49], [0.53, 11.57, 29.47], [-1.84, 11.11, 29.47], [-1.23, 12.41, 27.44], [-5.02, 4.63, 27.45], [-4.0, 2.49, 27.35], [-3.39, 3.76, 25.28], [0.49, 11.49, 25.46], [-1.86, 11.11, 25.4], [-3.75, 7.27, 35.54], [-2.49, 9.79, 35.54], [-1.4, 7.67, 35.62], [-0.76, 8.95, 33.52], [-2.04, 6.38, 33.52], [-4.42, 5.94, 33.64], [-3.78, 7.21, 31.51], [-2.46, 9.84, 31.51], [-1.4, 7.67, 31.53], [-0.74, 8.93, 29.47], [-2.03, 6.39, 29.49], [-4.41, 5.94, 29.47], [-3.73, 7.23, 27.47], [-2.48, 9.81, 27.48], [-1.38, 7.68, 27.35], [-0.7, 9.02, 25.45], [-1.99, 6.41, 25.28], [-4.36, 5.94, 25.47], [2.28, 10.72, 35.54], [-1.63, 2.9, 35.54], [-0.54, 0.77, 35.62], [0.1, 2.05, 33.52], [4.0, 9.83, 33.52], [1.62, 9.39, 33.64], [2.25, 10.66, 31.51], [-1.6, 2.95, 31.51], [-0.54, 0.77, 31.53], [0.1, 2.05, 29.47], [4.02, 9.84, 29.46], [1.63, 9.4, 29.47], [2.27, 10.7, 27.48], [-1.65, 2.94, 27.47], [-0.51, 0.79, 27.37], [0.15, 2.15, 25.49], [3.97, 9.75, 25.52], [1.65, 9.41, 25.4], [-0.31, 5.54, 35.54], [0.96, 8.07, 35.54], [2.05, 5.95, 35.62], [2.69, 7.23, 33.52], [1.41, 4.66, 33.52], [-0.97, 4.22, 33.64], [-0.33, 5.49, 31.51], [0.98, 8.12, 31.51], [2.05, 5.94, 31.53], [2.68, 7.23, 29.48], [1.4, 4.68, 29.46], [-0.98, 4.22, 29.47], [-0.36, 5.53, 27.46], [1.02, 8.1, 27.44], [2.03, 5.94, 27.33], [2.68, 7.2, 25.29], [1.35, 4.6, 25.45], [-1.02, 4.22, 25.47]], "largest_force_eV_per_A": 0.018}, "run_times": ["structure search with the learned potential PET-MAD and D3 (158 atoms): 279 s on 16 vCPUs (AMD EPYC).", "r²SCAN+rVV10 potentials and edges of a bulk crystal in our DFT code (2 atoms): 3 s on 16 vCPUs (AMD EPYC).", "HSE06 band edges of a bulk crystal in our DFT code (2 atoms): 5 s on 16 vCPUs (AMD EPYC).", "r²SCAN+rVV10 relaxation of a slab in our DFT code, 3 runs (50 to 158 atoms): 60 to 745 s each on 16 vCPUs (Intel Xeon).", "r²SCAN+rVV10 single point of a slab in our DFT code (158 atoms): 315 s on 60 vCPUs (Intel Xeon).", "r²SCAN+rVV10 single point of a slab in our DFT code, 2 runs (50 to 108 atoms): 132 to 167 s each on 16 vCPUs (AMD EPYC, Intel Xeon)."]}